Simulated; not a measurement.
{"material": "I4/mmm Ca₄Bi₂O(001) on Pnma Ca₂Ge(100)", "family": "junctions of semiconductors and insulators", "design": {"substrate": "Ca2Ge", "film": "Ca4Bi2O", "fit": 1}, "method": "One abrupt interface between two stoichiometric slabs in vacuum, at 0 K, with the film strained to the substrate. Indices are on the axes of each space group's standard setting. Each crystal was relaxed beforehand in r²SCAN+rVV10 in VASP. The learned potential PET-MAD ranked its faces and endings, and with D3 chose the arrangement, and but for magnetic metals and some other magnets set the film's thinning and inner displacements and each slab's far face, which DFT holds as they are. r²SCAN+rVV10 in our DFT code (PAW, 480 eV, dipole correction) relaxed up to 6 Å on each side of the interface, and the same atoms of each slab alone, for up to three pairs of endings. The values are those of the pair with the highest work of separation less the cost of its two cuts, which is the potential's less what the bare slabs gain in DFT. Band edges are those of the unstrained bulk crystals in HSE06, plus any spin–orbit shift from r²SCAN in VASP, lined up by the atoms' potentials in each slab's middle, and followed to the interface along any field there.", "check_against_measurements": {"summary": "The valence offsets were compared with published measurements on 103 pairs, whatever face was measured, and the conduction offsets on 40, many of them derived from measured gaps. They were 0.91 and 0.93 eV off (root mean square). Half of the valence offsets were within 0.38 eV, but 19 missed by over 1 eV, and the worst by 3.9 eV. Sorted afterwards, those with a face that is said to be made neutral by a partly filled plane, or with a warning of a field, did no better than predicting no change, and those with a gap of over 6 eV were about 1.2 eV off. The work and the dipole are unchecked. About a fifth of the library was added after this comparison: most of its magnets, ordered alloys and semimetals, every crystal of over 24 atoms, and those with Pr, Nd or a noble gas.", "properties": {"valence offset": {"bar": "missed, with a mean error in a change of 0.92 eV, against a bar of 0.35 and 1.76 for predicting no change", "least_change_taken_as_resolved": "0.95 eV"}, "conduction offset": {"bar": "missed, with a mean error in a change of 0.70 eV, against a bar of 0.35 and 1.42 for predicting no change", "least_change_taken_as_resolved": "0.95 eV"}}}, "known_limit": "Our DFT code often warns that a k-mesh, which is shifted off Γ, lacks the crystal's symmetry. For 107 bulk crystals with that warning, the HSE06 gaps were within 0.1 eV of VASP's. Its effect on the slabs is untested.", "warnings": ["Nothing tests how far the two crystals would react in time, or whether this interface could be grown. Other faces, endings or oxygen contents can give very different values."], "caution": "Some of these results are doubtful; see the notes after them.", "substrate": {"formula": "Ca2Ge", "space_group": "Pnma", "lattice_lengths_A": [7.615, 4.823, 8.999], "face": "(100)", "cells_in_the_ending": 1, "outer_planes_before_relaxing": "Ca, Ca at 1.0 Å, Ge₂ at 1.8 Å, Ca at 2.5 Å (the cut goes through a plane of Ca₂, and leaves it partly filled, with Ca)", "on_the_relaxed_bare_face": "each element's outermost atom lies at a depth of 0.0 Å for Ca and 1.1 Å for Ge", "hse06_gap_eV": 0.69, "r2scan_rvv10_gap_without_spin_orbit_coupling_eV": 0.56, "spin_orbit_coupling_included": true, "bare_ionisation_energy_eV": 2.42, "bare_electron_affinity_eV": 1.73}, "film": {"formula": "Ca4Bi2O", "space_group": "I4/mmm", "lattice_lengths_A": [4.722, 4.722, 16.466], "face": "(001)", "cells_in_the_ending": 1, "outer_planes_before_relaxing": "Ca, Bi at 0.4 Å, Ca₂O at 2.7 Å", "on_the_relaxed_bare_face": "each element's outermost atom lies at a depth of 0.0 Å for Ca, 0.2 Å for Bi and 2.5 Å for O", "note": "The lattice lengths are the unstrained crystal's, and the bare levels the strained film's.", "hse06_gap_eV": 0.92, "r2scan_rvv10_gap_without_spin_orbit_coupling_eV": 1.15, "spin_orbit_coupling_included": true, "bare_ionisation_energy_eV": 3.48, "bare_electron_affinity_eV": 2.55}, "fit": "2 cells of Ca₄Bi₂O(001) on 1 of Ca₂Ge(100), with [010] along [010], in 43.4 Å² and 78 atoms; the film is strained by +2.1% and −4.7% in the plane and +1.0% along its normal", "values": {"valence_offset_eV": 0.53, "conduction_offset_eV": 0.76, "work_of_separation_J_per_m2": 1.03, "shortest_distance_across_A": 3.0, "interface_dipole_eV": 1.59, "alignment": "staggered (type II), with the lower conduction edge in Ca₂Ge and the higher valence edge in Ca₄Bi₂O"}, "standard_errors": {}, "definitions": {"valence_offset_eV": "The film's valence edge less the substrate's.", "conduction_offset_eV": "The film's conduction edge less the substrate's.", "work_of_separation_J_per_m2": "The energy to part the interface into two relaxed slabs, with the film still strained.", "shortest_distance_across_A": "The shortest distance between an atom of the substrate and one of the film.", "interface_dipole_eV": "How far joining raises the film's levels against the substrate's, from where a common vacuum level puts them."}, "search": ["the learned potential PET-MAD, with D3's dispersion, relaxed 32 placings, and has a work of separation of 1.12 J/m² for this one", "Ca₂Ge ends, before relaxing and in one cell of its face, in Ca, Ca at 1.0 Å, Ge₂ at 1.8 Å, Ca at 2.5 Å (the cut goes through a plane of Ca₂, and leaves it partly filled, with Ca)", "Ca₄Bi₂O ends, before relaxing and in one cell of its face, in Ca, Bi at 0.4 Å, Ca₂O at 2.7 Å"], "other_endings": [], "bonding": "shortest distance across 3.00 Å (Bi–Ca, the film's atom first); contacts within 1.17 times their covalent radii and 0.7 Å of both atoms' shortest: Bi–Ca 4.6 per nm² at 3.00–3.13 Å, Ca–Ca 2.3 per nm² at 3.96 Å", "structure": {"cell_A": [[4.823, 0.0, 0.0], [0.0, 8.999, 0.0], [0.0, 0.0, 60.48]], "symbols": "Ca Ca Ge Ge Ca Ca Ca Ca Ge Ge Ca Ca Ca Ca Ge Ge Ca Ca Ca Ca Ge Ge Ca Ca Ca Ca Ge Ge Ca Ca Ca Ca Ge Ge Ca Ca Ca Bi Ca Ca O Bi Ca Ca Bi Ca Ca O Bi Ca Ca Bi Ca Ca O Bi Ca Ca Bi Ca Ca O Bi Ca Ca Bi Ca Ca O Bi Ca Ca Bi Ca Ca O Bi Ca", "substrate_atoms": 36, "positions_from_the_learned_potential_A": [[1.2, 7.31, 7.24], [1.2, 3.65, 7.72], [3.61, 5.56, 8.34], [1.21, 0.96, 8.81], [3.62, 8.48, 9.44], [3.62, 2.9, 10.32], [1.21, 6.12, 10.69], [1.21, 0.69, 11.78], [3.62, 8.07, 12.43], [1.21, 3.57, 12.48], [3.62, 5.19, 13.19], [3.62, 1.6, 14.22], [1.21, 7.39, 14.5], [1.21, 3.81, 15.54], [3.62, 5.43, 16.24], [1.21, 0.93, 16.29], [3.62, 8.31, 16.99], [3.62, 2.89, 18.03], [1.21, 6.1, 18.31], [1.21, 0.69, 19.34], [3.62, 8.07, 20.05], [1.21, 3.57, 20.1], [3.62, 5.19, 20.8], [3.62, 1.6, 21.84], [1.21, 7.39, 22.12], [1.21, 3.81, 23.15], [3.62, 5.43, 23.85], [1.2, 0.93, 23.86], [3.62, 8.3, 24.58], [3.62, 2.92, 25.59], [1.21, 6.08, 25.99], [1.2, 0.59, 26.83], [3.62, 8.12, 27.65], [1.2, 3.51, 27.84], [3.62, 5.32, 28.55], [3.61, 1.87, 28.91], [1.2, 3.45, 53.24], [3.61, 1.2, 53.08], [3.62, 3.45, 50.69], [1.21, 1.2, 50.66], [1.2, 3.45, 50.75], [3.62, 1.2, 48.33], [1.2, 3.45, 47.94], [3.62, 1.2, 45.1], [1.21, 3.45, 44.71], [1.21, 1.2, 42.36], [3.62, 3.45, 42.36], [3.62, 1.2, 42.36], [1.21, 3.45, 40.02], [3.62, 1.2, 39.62], [1.21, 3.45, 36.78], [3.62, 1.2, 36.39], [3.62, 3.45, 34.03], [1.2, 1.14, 34.04], [1.2, 3.46, 33.88], [3.61, 1.07, 31.8], [1.2, 7.92, 30.29], [1.2, 7.95, 53.24], [3.61, 5.7, 53.08], [3.62, 7.95, 50.69], [1.21, 5.7, 50.66], [1.2, 7.95, 50.75], [3.62, 5.7, 48.33], [1.2, 7.95, 47.94], [3.62, 5.7, 45.1], [1.21, 7.95, 44.71], [1.21, 5.7, 42.36], [3.62, 7.95, 42.36], [3.62, 5.7, 42.36], [1.21, 7.95, 40.02], [3.62, 5.7, 39.62], [1.21, 7.95, 36.78], [3.62, 5.7, 36.39], [3.61, 7.93, 34.13], [1.2, 5.76, 34.02], [1.2, 7.94, 34.43], [3.61, 5.78, 31.66], [1.2, 3.47, 31.4]], "relaxed_positions_A": [[1.2, 7.31, 7.24], [1.2, 3.65, 7.72], [3.61, 5.56, 8.34], [1.21, 0.96, 8.81], [3.62, 8.48, 9.44], [3.62, 2.9, 10.32], [1.21, 6.12, 10.69], [1.21, 0.69, 11.78], [3.62, 8.07, 12.43], [1.21, 3.57, 12.48], [3.62, 5.19, 13.19], [3.62, 1.6, 14.22], [1.21, 7.39, 14.5], [1.21, 3.81, 15.54], [3.62, 5.43, 16.24], [1.21, 0.93, 16.29], [3.62, 8.31, 16.99], [3.62, 2.89, 18.03], [1.21, 6.1, 18.31], [1.21, 0.69, 19.34], [3.62, 8.07, 20.05], [1.21, 3.57, 20.1], [3.62, 5.19, 20.8], [3.62, 1.6, 21.84], [1.21, 7.39, 22.12], [1.21, 3.81, 23.15], [3.62, 5.43, 23.85], [1.21, 0.94, 23.87], [3.62, 8.3, 24.59], [3.62, 2.93, 25.6], [1.21, 6.05, 26.04], [1.21, 0.58, 26.86], [3.62, 8.11, 27.66], [1.2, 3.5, 27.87], [3.62, 5.34, 28.63], [3.62, 1.85, 28.95], [1.2, 3.45, 53.31], [3.61, 1.2, 53.16], [3.61, 3.45, 50.76], [1.21, 1.2, 50.73], [1.2, 3.45, 50.83], [3.62, 1.2, 48.41], [1.2, 3.45, 48.01], [3.61, 1.2, 45.17], [1.2, 3.45, 44.78], [1.2, 1.2, 42.44], [3.62, 3.45, 42.43], [3.62, 1.2, 42.44], [1.2, 3.45, 40.09], [3.61, 1.2, 39.7], [1.2, 3.45, 36.85], [3.62, 1.2, 36.46], [3.62, 3.45, 34.08], [1.2, 1.14, 34.1], [1.2, 3.46, 33.89], [3.62, 1.07, 31.85], [1.2, 7.94, 30.46], [1.2, 7.95, 53.31], [3.61, 5.7, 53.16], [3.61, 7.95, 50.76], [1.21, 5.7, 50.73], [1.2, 7.95, 50.83], [3.62, 5.7, 48.41], [1.2, 7.95, 48.01], [3.61, 5.7, 45.17], [1.2, 7.95, 44.78], [1.2, 5.7, 42.44], [3.62, 7.95, 42.43], [3.62, 5.7, 42.44], [1.2, 7.95, 40.09], [3.61, 5.7, 39.7], [1.2, 7.95, 36.85], [3.62, 5.7, 36.46], [3.62, 7.94, 34.2], [1.2, 5.76, 34.08], [1.2, 7.95, 34.5], [3.62, 5.79, 31.72], [1.2, 3.48, 31.47]], "largest_force_eV_per_A": 0.058}, "notes_on_the_results": {"warnings": ["Ca₂Ge's bare levels, and so the dipole, are those of its partly filled plane, and may be far from a real surface's. So may the line-up, where the crystals hardly bond.", "The crystals have begun to react or mix, and the values include that. These atoms have lost at least half of their shortest bonds to their own crystal, and are bonded to the other: 1 Ca of Ca₄Bi₂O (from O to Ca)."]}, "run_times": ["structure search with the learned potential PET-MAD and D3 (78 atoms): 100 s on 16 vCPUs (Intel Xeon).", "r²SCAN+rVV10 potentials and edges of a bulk crystal in our DFT code, 2 runs (7 to 12 atoms): 6 to 9 s each on 16 vCPUs (AMD EPYC, Intel Xeon).", "HSE06 band edges of a bulk crystal in our DFT code, 2 runs (7 to 12 atoms): 7 to 10 s each on 16 vCPUs (AMD EPYC).", "r²SCAN+rVV10 relaxation of a slab in our DFT code, 3 runs (36 to 78 atoms): 34 to 219 s each on 16 vCPUs (AMD EPYC, Intel Xeon).", "r²SCAN+rVV10 single point of a slab in our DFT code, 3 runs (36 to 78 atoms): 28 to 240 s each on 16 vCPUs (AMD EPYC, Intel Xeon)."]}